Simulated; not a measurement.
{"formula": "Y2Au15In2", "space_group": "R-3m", "property": "Bader charges", "method": {"name": "r²SCAN, with Bader's analysis of the density", "program": "our DFT code", "known_error": "In our tests on over 100 crystals, our DFT code's and VASP's mean charges of an element differed by 0.01 e in the median, and by about 0.3 e at most, in perchlorates, where our DFT code's match a calculation with all the electrons."}, "notes": ["A Bader charge is not an oxidation state: in a salt it's usually smaller, and in an alloy it also counts how the atoms share the space.", "Our own script averages the atoms' charges, and gives any maximum of the density on a bond between two like atoms of a non-metal or metalloid to those atoms.", "Electrons between the atoms, as in an electride, count as an atom's unless the density has a maximum there.", "The values leave out spin–orbit coupling."], "caution": "The crystal's structure or ground state is in some doubt; see the notes after the results.", "values": {"mean_charges_e": {"Y": 1.95, "Au": -0.34, "In": 0.59}, "mean_basin_volumes_Å3": {"Y": 16.5, "Au": 20.5, "In": 19.1}}, "structure": {"cell": {"a": 9.363, "c": 14.981}, "sites": [["Y", "6c", 0, 0, 0.3428], ["Au", "9d", 0.5, 0, 0.5], ["Au", "18f", 0.2987, 0, 0], ["Au", "18h", 0.1796, 0.8204, 0.2011], ["In", "6c", 0, 0, 0.103]], "relaxed_in": "r²SCAN", "starting_structure": "a guess, made by putting other elements into a known structure and scaling its cell"}, "ground_state": {"method": "r²SCAN", "program": "our DFT code", "energy_above_hull_meV_per_atom": 99, "magnetic_order": "none"}, "notes_on_the_results": {"notes": ["The remaining notes are on the crystal's structure and ground state.", "The crystal's relaxation moved far from the starting structure."]}, "run_times": {"this_property": ["Our DFT code, r²SCAN single point with Bader charges (19 atoms, 7×7×7 k-mesh): 28 s on 16 vCPUs (Intel Xeon)."]}}